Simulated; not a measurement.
{"formula": "Cs2TiTa6O18", "space_group": "P-3m1", "property": "orbital make-up of the electronic states", "method": {"name": "r²SCAN, with Löwdin's projections of the states", "program": "our DFT code", "known_error": "In our tests on 61 crystals, our DFT code and VASP agreed within 0.05 eV on a centre and 1 point on a share nine times in ten, but another choice of orbitals often changes a share by 10 to 60% of itself, and typically moves a centre by 0.1 eV, or by 0.3 for an early metal's d and 0.7 for a metal's p."}, "notes": ["Our DFT code projects the states on free atoms' orbitals, made orthogonal by Löwdin's method, and our own script averages over energy, so counts and shares are approximate.", "A shell's centre is the mean energy of the middle 80% of its filled states, over all its element's atoms, and its marks are the means around their 10% and 90% points. Its count includes its share of the bonds, so a formally empty shell has one too.", "What a shell has below the lowest energy that is counted, as in the 2s bands of N, O and F, is left out, so its count can be short.", "Energies are from the valence-band top, and states are counted down to −12 eV, or −17 for Cs 5p. A shell may have gaps between its marks, so its centre is a mean and needn't be a level. Weight in a distant band can pull a mark far out, and the centre too.", "The shares of the highest filled and the lowest empty state are means over any states that are degenerate with them. Those within 0.3 eV can differ, since a flatter band nearby can outweigh that state.", "The rest of the states lies in shells that aren't named, such as most elements' outer s, or in no orbital, as between the atoms. Most metals' empty p shells aren't projected on, so their neighbours' counts and shares take in part of that weight.", "The empty d shell of Cs isn't projected on, so the other atoms' shares take in part of that weight.", "These states are calculated without spin–orbit coupling, which would split Cs 5p and Ta 5d.", "The remaining notes are on the crystal's structure and ground state.", "In a wide-gap oxide of Ti, V, Nb, Ta, Mo or W, the gap in r²SCAN is typically 0 to 15% below the measured edge of absorption, by our tests."], "structure": {"cell": {"a": 7.544, "c": 8.227}, "sites": [["Cs", "2d", "1/3", "2/3", 0.1297], ["Ti", "1a", 0, 0, 0], ["Ta", "6i", 0.1677, 0.8323, 0.6507], ["O", "6i", 0.1221, 0.8779, 0.8634], ["O", "6i", 0.1417, 0.8583, 0.3984], ["O", "6i", 0.4496, 0.5504, 0.6621]], "relaxed_in": "r²SCAN", "starting_structure": "a guess, made by putting other elements into another crystal's structure, and relaxing or resizing it with learned potentials"}, "values": {"filled_shells": {"Cs 5p": {"electrons_per_atom": 6.0, "centre_eV": -6.15, "lower_mark_eV": -6.2, "upper_mark_eV": -5.6}, "Ti 3d": {"electrons_per_atom": 1.9, "centre_eV": -3.07, "lower_mark_eV": -4.4, "upper_mark_eV": -1.3}, "Ta 5d": {"electrons_per_atom": 2.3, "centre_eV": -3.49, "lower_mark_eV": -5.1, "upper_mark_eV": -1.4}, "O 2p": {"electrons_per_atom": 4.9, "centre_eV": -2.2, "lower_mark_eV": -4.6, "upper_mark_eV": -0.4}}, "shares_within_0.3_eV_of_the_valence_band_top_percent": {"O 2p": 96, "Ta 5d": 2, "the rest": 2}, "shares_within_0.3_eV_of_the_conduction_band_bottom_percent": {"Ti 3d": 61, "Ta 5d": 31, "O 2p": 6, "the rest": 2}, "shares_of_the_highest_filled_state_percent": {"O 2p": 98, "Ta 5d": 1, "the rest": 1}, "shares_of_the_lowest_empty_state_percent": {"Ti 3d": 54, "Ta 5d": 41, "O 2p": 4, "the rest": 1}}, "ground_state": {"method": "r²SCAN", "program": "our DFT code", "energy_above_hull_meV_per_atom": 0, "magnetic_order": "none"}, "notes_on_the_results": {"notes": ["The highest energy at which Cs 5p holds most of the states is −6.02 eV, and the next band begins 0.55 eV above that."]}, "run_times": {"this_property": ["Our DFT code, r²SCAN single point with density of states (27 atoms, 48 k-points, 567-point k-mesh for the density of states): 50 s on 16 vCPUs (Intel Xeon)."]}}